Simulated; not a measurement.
{"property": "wetting of a surface by a metal: the energies of its first pseudomorphic layers", "metal": "Au", "substrate": "Al(111)", "series": ["Whole layers on Al(111), by the metal", "Whole layers of Au, by the substrate"], "slab": "The slab was cut from the bulk crystal, and its lowest 2 atoms are held. Its cell has 8 atoms.", "method": "Plane-wave PAW DFT, with a dipole correction, a 17×17 k-mesh and 0.15 eV of Gaussian smearing, from which the energies are extrapolated to none. r²SCAN+rVV10 (cutoff 450 eV) chose the structures. PBEsol (420 eV), rev-vdW-DF2 (420 eV) and RPBE (420 eV) relaxed those again wherever they give a value, with no wider search. Each of these has its own lattice constant. In the DFT code each final energy had a search for lower electronic states with collinear spins, which doesn't try every magnetic order. There is no spin–orbit, zero-point or thermal term, and no vibrations were calculated. The free atom is in each method's lowest state, which needn't be the real atom's.", "search": "Each layer has one atom in the face's smallest cell. It was relaxed from each deep hollow of the best stack so far. Each method then relaxed the best again from a shifted start with no symmetry, while the other places may be saddles. The buried layer began as the first, with its atom and the substrate's top one swapped. The face's smallest cell allows nothing with a longer period, such as a slightly denser or looser layer, a dislocation, a ripple, or an alloy or antiferromagnetic order within a layer, any of which could lie lower. The clean face is unreconstructed too, which favours wetting where the real one reconstructs.", "definitions": "A layer's energy is the best stack's with it less the best without it, for each atom, over the unstrained bulk metal. If the first is negative, a whole layer is lower than large islands on this bare surface, so the metal wets it in equilibrium. If it's positive, this pseudomorphic layer alone doesn't wet.", "known_errors": "This method missed our own mark against measurements. In r²SCAN+rVV10 the first layer's sign gave the observed growth in 29 of 35 pairs, and wrongly said 'wets' in 1 and 'does not wet' in 5, while guessing that metals alone are wetted gets 29. Most of the latter misses are cobalt's. Real growth needn't be in equilibrium, and no nitride or carbide was among those pairs. On twelve of their own faces, metals' layers, which should be zero, were within 0.04 eV of it (about 1% of their cohesive energies). The smallest cell can hold a layer that isn't stable. Growing a stack layer by layer can miss a lower one. ", "layers'_energies_over_the_bulk_metal_eV": {"layer 1": {"r²SCAN+rVV10": -0.23, "PBEsol": -0.36, "rev-vdW-DF2": -0.3, "RPBE": -0.4}, "layer 2": {"r²SCAN+rVV10": -0.01, "PBEsol": -0.01, "rev-vdW-DF2": -0.02, "RPBE": -0.02}, "layer 3": {"r²SCAN+rVV10": 0.06, "PBEsol": 0.06, "rev-vdW-DF2": 0.05, "RPBE": 0.05}}, "agreement_on_the_sign": {"layer 1": "all 4 methods agree", "layer 2": "too close to tell, as a value is within 0.04 eV of zero", "layer 3": "all 4 methods agree"}, "first_layer's_change_of_the_surface_energy_J_per_m2": {"r²SCAN+rVV10": -0.55, "PBEsol": -0.83, "rev-vdW-DF2": -0.68, "RPBE": -0.89}, "first_layer's_binding_against_free_atoms_eV": {"r²SCAN+rVV10": 4.05, "PBEsol": 4.09, "rev-vdW-DF2": 3.67, "RPBE": 2.86}, "first_layer_buried_under_the_substrate's_top_layer_over_lying_on_it_eV": {"r²SCAN+rVV10": -0.02, "PBEsol": -0.04, "rev-vdW-DF2": -0.05, "RPBE": 0.08}, "free_atom's_unpaired_electrons": {"r²SCAN+rVV10": 1.0, "PBEsol": 1.0, "rev-vdW-DF2": 1.0, "RPBE": 1.0}, "bulk_metal_cohesive_energy_eV": {"r²SCAN+rVV10": 3.82, "PBEsol": 3.73, "rev-vdW-DF2": 3.37, "RPBE": 2.46}, "in_r²SCAN+rVV10": {"surface_cell_ang": [[2.821, 0.0], [1.41, 2.443]], "bulk_metal": "fcc, with a = 4.101 Å", "principal_strains_of_the_layers_percent": {"against its own fcc (111)": [-2.7, -2.7]}, "clean_slab": {"work_function_eV": 4.18}, "with 1 layer": {"neighbours_beneath_from_the_first_layer_up": ["3 Al at 2.72 Å, and straight above Al at a depth of 6.76 Å"], "top_layer's_other_places_over_this_one_eV": {"1 Al at 2.73 Å and 2 Al at 2.74 Å, and straight above Al at a depth of 4.48 Å": 0.03}, "Hirshfeld_moments_from_the_first_layer_up_muB": [0.0], "top_layer's_d_band_centre_within_-10_to_8_eV_of_the_Fermi_level_eV": -4.55, "work_function_eV": 4.95, "atoms_ang": ["Al 1.410 0.814 2.000", "Al 2.821 1.629 4.303", "Al 0.000 0.000 6.604", "Al 1.410 0.814 8.916", "Al 2.821 1.628 11.227", "Al 0.000 0.000 13.526", "Al 1.410 0.814 15.827", "Al 2.821 1.628 18.106", "Au 4.232 2.442 20.283"]}, "with 2 layers": {"neighbours_beneath_from_the_first_layer_up": ["3 Al at 2.69 Å, and straight above Al at a depth of 6.71 Å", "3 Au at 3.02 Å, and straight above Al at a depth of 6.96 Å"], "top_layer's_other_places_over_this_one_eV": {"1 Au at 3.02 Å and 2 Au at 3.03 Å, and straight above Al at a depth of 4.69 Å": 0.0}, "Hirshfeld_moments_from_the_first_layer_up_muB": [0.0, 0.0], "top_layer's_d_band_centre_within_-10_to_8_eV_of_the_Fermi_level_eV": -3.77, "work_function_eV": 5.31, "atoms_ang": ["Al 1.410 0.814 2.000", "Al 2.821 1.629 4.303", "Al 0.000 0.000 6.605", "Al 1.410 0.814 8.915", "Al 2.821 1.629 11.217", "Al 0.000 0.001 13.519", "Al 1.410 0.816 15.818", "Al 2.821 1.630 18.090", "Au 4.232 2.445 20.228", "Au 5.642 3.262 22.776"]}, "with 3 layers": {"neighbours_beneath_from_the_first_layer_up": ["3 Al at 2.69 Å, and straight above Al at a depth of 6.72 Å", "3 Au at 2.98 Å, and straight above Al at a depth of 6.92 Å", "3 Au at 3.02 Å, and straight above Al at a depth of 7.18 Å"], "top_layer's_other_places_over_this_one_eV": {"3 Au at 3.02 Å, and straight above Au at a depth of 5.04 Å": 0.0}, "Hirshfeld_moments_from_the_first_layer_up_muB": [0.0, 0.0, 0.0], "top_layer's_d_band_centre_within_-10_to_8_eV_of_the_Fermi_level_eV": -3.68, "work_function_eV": 5.42, "atoms_ang": ["Al 1.410 0.814 2.000", "Al 2.821 1.629 4.303", "Al 0.000 0.000 6.606", "Al 1.410 0.814 8.918", "Al 2.821 1.629 11.222", "Al 0.000 0.000 13.533", "Al 1.410 0.814 15.835", "Al 2.821 1.629 18.112", "Au 4.232 2.444 20.254", "Au 5.642 3.260 22.752", "Au 7.052 4.075 25.292"]}, "with the buried layer": {"top_atoms_ang": ["Al 0.000 0.002 13.531", "Al 1.410 0.817 15.820", "Au 2.821 1.632 18.079", "Al 4.232 2.446 20.402"]}}, "run_times": ["r²SCAN+rVV10 relaxation of a bulk metal in the DFT code, 2 runs (1 atoms): 7 to 8 s each on 8 vCPUs (AMD EPYC).", "r²SCAN+rVV10 relaxation of a clean slab (8 atoms): 24 s on 16 vCPUs (AMD EPYC).", "r²SCAN+rVV10 relaxation of whole layers, with the search for lower states, in the DFT code, 8 runs (9 to 11 atoms): 63 to 199 s each on 8 vCPUs (AMD EPYC).", "r²SCAN+rVV10 relaxation of whole layers from a shifted start, with no symmetry, in the DFT code, 4 runs (9 to 11 atoms): 63 to 69 s each on 8 vCPUs (AMD EPYC, Intel Xeon).", "PBEsol relaxation of a bulk metal in the DFT code, 2 runs (1 atoms): 5 to 7 s each on 8 vCPUs (AMD EPYC).", "PBEsol relaxation of a clean slab (8 atoms): 3 s on 16 vCPUs (AMD EPYC).", "PBEsol relaxation of whole layers, with the search for lower states, in the DFT code, 4 runs (9 to 11 atoms): 41 to 103 s each on 8 vCPUs (AMD EPYC).", "PBEsol relaxation of whole layers from a shifted start, with no symmetry, in the DFT code, 4 runs (9 to 11 atoms): 17 to 67 s each on 8 vCPUs (AMD EPYC, Intel Xeon).", "rev-vdW-DF2 relaxation of a bulk metal in the DFT code, 2 runs (1 atoms): 6 to 7 s each on 8 vCPUs (AMD EPYC).", "rev-vdW-DF2 relaxation of a clean slab (8 atoms): 5 s on 16 vCPUs (AMD EPYC).", "rev-vdW-DF2 relaxation of whole layers, with the search for lower states, in the DFT code, 4 runs (9 to 11 atoms): 45 to 84 s each on 8 vCPUs (AMD EPYC).", "rev-vdW-DF2 relaxation of whole layers from a shifted start, with no symmetry, in the DFT code, 4 runs (9 to 11 atoms): 24 to 83 s each on 8 vCPUs (AMD EPYC).", "RPBE relaxation of a bulk metal in the DFT code, 2 runs (1 atoms): 6 to 7 s each on 8 vCPUs (AMD EPYC).", "RPBE relaxation of a clean slab (8 atoms): 4 s on 16 vCPUs (AMD EPYC).", "RPBE relaxation of whole layers, with the search for lower states, in the DFT code, 4 runs (9 to 11 atoms): 27 to 103 s each on 8 vCPUs (AMD EPYC).", "RPBE relaxation of whole layers from a shifted start, with no symmetry, in the DFT code, 4 runs (9 to 11 atoms): 20 to 89 s each on 8 vCPUs (AMD EPYC).", "r²SCAN+rVV10 single point of a clean slab, with the search for lower states, in the DFT code (8 atoms): 26 s on 16 vCPUs (AMD EPYC).", "r²SCAN+rVV10 states of a free atom in the DFT code (1 atoms): 21 s on 8 vCPUs (AMD EPYC).", "PBEsol single point of a clean slab, with the search for lower states, in the DFT code (8 atoms): 18 s on 16 vCPUs (AMD EPYC).", "PBEsol states of a free atom in the DFT code (1 atoms): 10 s on 8 vCPUs (AMD EPYC).", "rev-vdW-DF2 single point of a clean slab, with the search for lower states, in the DFT code (8 atoms): 20 s on 16 vCPUs (AMD EPYC).", "rev-vdW-DF2 states of a free atom in the DFT code (1 atoms): 17 s on 8 vCPUs (AMD EPYC).", "RPBE single point of a clean slab, with the search for lower states, in the DFT code (8 atoms): 19 s on 16 vCPUs (AMD EPYC).", "RPBE states of a free atom in the DFT code (1 atoms): 9 s on 8 vCPUs (AMD EPYC)."]}